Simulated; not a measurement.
{"series": "The slip by 1/2[1 -1 0] on (1 1 1), in the shuffle set in zinc-blende ZnTe, by normal strain", "what_changes": "the normal strain", "about": "These values are gathered from the members' own records, and the series may have further members that aren't given here. A pair of members is compared in the methods that have both. The methods disagree on it if two put it in opposite orders, each by more than any stated margin, and it's otherwise too close to tell if one is within that margin. Signs are counted likewise. A percentage is null where the mean size is within the margin. Agreement between methods doesn't show that they're right.", "quantities": [{"quantity": "the highest energy on the straight path, in mJ/m²", "methods_and_checks": [{"for": ["−3% of normal strain", "+3% of normal strain"], "about": "r²SCAN relaxed a member in the DFT code, with plane waves and PAW, and any other functional is a single point on that structure, scaled to its own volume but for HSE06 and TASK. The strain lies along the normal, with the plane's lattice held. Every functional's energy is at r²SCAN's constant normal stress, and counts the work done against that, which is most of the strain's effect, so their agreement on it says little. The energy of slip hasn't been checked against measurements. The effect of strain or of carriers hasn't been checked against measurements."}, {"for": ["none"], "about": "r²SCAN relaxed a member in the DFT code, with plane waves and PAW, and any other functional is a single point on that structure, scaled to its own volume but for HSE06 and TASK. The energy of slip hasn't been checked against measurements."}], "members": [{"member": "−3% of normal strain", "r2SCAN": 791.0, "HSE06": 758.0, "PBEsol": 719.0, "LDA": 766.0}, {"member": "none", "r2SCAN": 772.0, "HSE06": 746.0, "PBEsol": 718.0, "LDA": 767.0}, {"member": "+3% of normal strain", "r2SCAN": 735.0, "HSE06": 716.0, "PBEsol": 705.0, "LDA": 762.0}], "agreement": {"margin": 5.0, "all methods": {"on_each_member's_sign": {"agree": 3, "disagree": 0}, "on_each_pair's_order": {"agree": 0, "disagree": 0, "too_close_to_tell": 3}}, "HSE06 against r2SCAN": {"on_each_member's_sign": {"agree": 3, "disagree": 0}, "on_each_pair's_order": {"agree": 3, "disagree": 0}, "mean_difference": -26.0, "mean_absolute_difference_as_percent_of_the_mean_size": 3.4, "mean_absolute_difference_in_changes_between_members_as_percent_of_their_mean_size": 25.0}, "PBEsol against r2SCAN": {"on_each_member's_sign": {"agree": 3, "disagree": 0}, "on_each_pair's_order": {"agree": 2, "disagree": 0, "too_close_to_tell": 1}, "mean_difference": -52.0, "mean_absolute_difference_as_percent_of_the_mean_size": 6.8, "mean_absolute_difference_in_changes_between_members_as_percent_of_their_mean_size": 75.0}, "LDA against r2SCAN": {"on_each_member's_sign": {"agree": 3, "disagree": 0}, "on_each_pair's_order": {"agree": 0, "disagree": 0, "too_close_to_tell": 3}, "mean_difference": -1.0, "mean_absolute_difference_as_percent_of_the_mean_size": 2.5, "mean_absolute_difference_in_changes_between_members_as_percent_of_their_mean_size": 92.9}}}, {"quantity": "the highest energy on the path that relaxes sideways, in mJ/m²", "methods_and_checks": [{"for": ["−3% of normal strain", "+3% of normal strain"], "about": "r²SCAN relaxed a member in the DFT code, with plane waves and PAW, and any other functional is a single point on that structure, scaled to its own volume but for HSE06 and TASK. The strain lies along the normal, with the plane's lattice held. Every functional's energy is at r²SCAN's constant normal stress, and counts the work done against that, which is most of the strain's effect, so their agreement on it says little. The energy of slip hasn't been checked against measurements. The effect of strain or of carriers hasn't been checked against measurements."}, {"for": ["none"], "about": "r²SCAN relaxed a member in the DFT code, with plane waves and PAW, and any other functional is a single point on that structure, scaled to its own volume but for HSE06 and TASK. The energy of slip hasn't been checked against measurements."}], "members": [{"member": "−3% of normal strain", "r2SCAN": 661.0, "HSE06": 638.0, "PBEsol": 589.0, "LDA": 629.0}, {"member": "none", "r2SCAN": 688.0, "HSE06": 671.0, "PBEsol": 632.0, "LDA": 673.0}, {"member": "+3% of normal strain", "r2SCAN": 688.0, "HSE06": 677.0, "PBEsol": 656.0, "LDA": 703.0}], "agreement": {"margin": 5.0, "all methods": {"on_each_member's_sign": {"agree": 3, "disagree": 0}, "on_each_pair's_order": {"agree": 2, "disagree": 0, "too_close_to_tell": 1}}, "HSE06 against r2SCAN": {"on_each_member's_sign": {"agree": 3, "disagree": 0}, "on_each_pair's_order": {"agree": 2, "disagree": 0, "too_close_to_tell": 1}, "mean_difference": -17.0, "mean_absolute_difference_as_percent_of_the_mean_size": 2.5, "mean_absolute_difference_in_changes_between_members_as_percent_of_their_mean_size": 44.4}, "PBEsol against r2SCAN": {"on_each_member's_sign": {"agree": 3, "disagree": 0}, "on_each_pair's_order": {"agree": 2, "disagree": 0, "too_close_to_tell": 1}, "mean_difference": -53.3, "mean_absolute_difference_as_percent_of_the_mean_size": 7.9, "mean_absolute_difference_in_changes_between_members_as_percent_of_their_mean_size": 148.1}, "LDA against r2SCAN": {"on_each_member's_sign": {"agree": 3, "disagree": 0}, "on_each_pair's_order": {"agree": 2, "disagree": 0, "too_close_to_tell": 1}, "mean_difference": -10.7, "mean_absolute_difference_as_percent_of_the_mean_size": 3.0, "mean_absolute_difference_in_changes_between_members_as_percent_of_their_mean_size": 174.1}}}]}